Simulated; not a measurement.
{"material": "amorphous Al₄₃Si₂₉Ta₂₈ oxide", "family": "silicate, aluminate and oxynitride glasses", "design": {"Al": 43, "Mg": 0, "Sr": 0, "La": 0, "Y": 0, "Sc": 0, "Ta": 28, "Ti": 0, "nitrogen": 0}, "nominal_atomic_percent": {"Al": 14.7, "Si": 9.91, "Ta": 9.57, "O": 65.81}, "method": "One small cell of this glass, which a learned potential quenched from the melt. r²SCAN in the DFT code relaxed the atoms without spin, in a cell whose volume the potential had set, and HSE06 was run on the result. A gap lies between a cell's highest filled and lowest empty levels at Γ, so tail and defect states count. The formation energy is from the elements' crystals and O₂ and N₂ molecules, with no correction. The quench is many orders of magnitude faster than any real melt's, and the glass has no hydrogen or pores, so a deposited film may be denser or lighter. This composition may crystallise or unmix when it is really melted.", "check_against_measurements": "None of these values has been checked against measurements.", "atoms_in_the_cell": {"Al": 12, "O": 54, "Si": 8, "Ta": 8}, "shows_crystalline_order": false, "formation_energy_ev_per_atom": -2.982, "r2scan_gap_ev": 4.662, "hse06_gap_ev": 5.823, "relaxation": {"converged": true, "steps": 8, "energy_change_ev": -0.169, "largest_force_left_ev_per_angstrom": 0.049}, "structure_from_the_learned_potential": {"cubic_cell_side_angstrom": 10.558, "positions_angstrom": {"Al": [[9.675, 8.545, 0.209], [2.558, 1.446, 10.237], [5.085, 1.43, 6.225], [7.24, 8.291, 9.714], [9.209, 5.309, 3.133], [5.384, 9.221, 7.86], [3.822, 5.915, 10.267], [7.849, 7.136, 6.89], [6.394, 2.065, 2.075], [9.75, 1.676, 7.012], [7.49, 9.3, 2.461], [9.557, 0.169, 4.663]], "O": [[0.982, 8.758, 3.986], [9.134, 1.92, 0.753], [3.531, 7.567, 4.147], [7.68, 5.497, 7.513], [7.98, 8.659, 0.868], [10.245, 3.985, 2.51], [10.463, 7.052, 10.241], [8.981, 9.349, 3.614], [7.225, 2.809, 3.412], [8.723, 1.575, 5.333], [0.849, 9.276, 8.236], [3.193, 10.159, 4.025], [4.388, 9.523, 1.689], [9.483, 7.756, 7.016], [5.052, 8.688, 6.204], [9.473, 1.5, 8.735], [7.04, 1.34, 9.713], [0.784, 2.221, 6.544], [2.23, 10.297, 10.47], [7.342, 6.512, 10.0], [2.912, 3.982, 7.0], [9.943, 6.862, 3.107], [1.949, 6.974, 7.989], [6.842, 0.351, 2.25], [1.586, 2.159, 0.996], [9.026, 9.142, 9.189], [3.577, 9.103, 8.338], [4.365, 1.112, 10.105], [5.565, 0.524, 7.739], [10.257, 4.904, 8.319], [2.192, 2.169, 8.738], [8.685, 3.214, 7.029], [8.254, 3.765, 9.56], [4.55, 5.659, 8.673], [6.914, 8.245, 7.909], [5.911, 3.089, 6.016], [5.302, 3.024, 8.468], [3.387, 1.587, 6.369], [5.65, 9.159, 9.733], [9.73, 10.343, 6.535], [4.717, 1.735, 2.547], [6.09, 8.717, 3.437], [6.529, 3.224, 0.799], [7.811, 5.445, 2.085], [5.061, 5.553, 0.864], [2.243, 5.078, 10.21], [0.017, 9.013, 1.577], [4.974, 5.736, 5.819], [10.448, 1.079, 3.399], [8.66, 4.696, 4.699], [7.205, 7.106, 5.271], [2.262, 8.799, 6.106], [3.266, 7.537, 0.005], [5.708, 0.526, 4.907]], "Si": [[8.475, 2.093, 9.82], [2.192, 8.573, 7.668], [10.309, 8.399, 3.026], [9.859, 9.145, 7.716], [8.704, 4.433, 8.101], [5.555, 1.539, 9.088], [2.255, 2.421, 7.161], [2.509, 8.783, 4.528]], "Ta": [[5.401, 7.49, 4.907], [6.838, 5.085, 0.581], [7.688, 3.193, 5.137], [4.692, 4.501, 7.244], [0.962, 5.968, 9.23], [4.887, 0.032, 3.255], [3.799, 9.306, 10.508], [0.012, 2.253, 1.961]]}}, "structure_relaxed_by_dft": {"cubic_cell_side_angstrom": 10.558, "positions_angstrom": {"Al": [[9.707, 8.531, 0.216], [2.54, 1.419, 10.255], [5.053, 1.433, 6.225], [7.252, 8.28, 9.727], [9.165, 5.275, 3.139], [5.42, 9.229, 7.885], [3.825, 5.906, 10.259], [7.894, 7.151, 6.895], [6.382, 2.037, 2.061], [9.741, 1.698, 7.006], [7.48, 9.288, 2.468], [9.564, 0.149, 4.663]], "O": [[0.946, 8.739, 4.037], [9.128, 1.887, 0.742], [3.532, 7.626, 4.161], [7.734, 5.519, 7.519], [8.008, 8.643, 0.881], [10.198, 3.948, 2.508], [10.525, 7.061, 10.191], [8.977, 9.323, 3.622], [7.185, 2.776, 3.431], [8.714, 1.553, 5.33], [0.884, 9.321, 8.233], [3.141, 10.204, 3.954], [4.43, 9.498, 1.669], [9.538, 7.759, 7.05], [5.066, 8.688, 6.213], [9.497, 1.502, 8.738], [7.041, 1.34, 9.66], [0.769, 2.257, 6.55], [2.244, 10.273, 10.517], [7.346, 6.517, 10.025], [2.884, 4.017, 7.061], [9.903, 6.833, 3.114], [1.985, 7.031, 7.903], [6.832, 0.332, 2.268], [1.572, 2.152, 1.023], [9.072, 9.17, 9.209], [3.602, 9.14, 8.347], [4.357, 1.07, 10.095], [5.562, 0.53, 7.727], [10.284, 4.867, 8.297], [2.157, 2.162, 8.771], [8.66, 3.203, 7.026], [8.258, 3.771, 9.554], [4.605, 5.659, 8.677], [6.961, 8.265, 7.914], [5.878, 3.108, 6.025], [5.248, 3.018, 8.478], [3.366, 1.609, 6.409], [5.675, 9.159, 9.736], [9.748, 10.351, 6.545], [4.704, 1.686, 2.52], [6.094, 8.707, 3.462], [6.532, 3.187, 0.795], [7.754, 5.426, 2.088], [5.064, 5.521, 0.862], [2.237, 5.104, 10.095], [0.051, 8.972, 1.595], [4.945, 5.758, 5.848], [10.446, 1.046, 3.392], [8.592, 4.676, 4.703], [7.205, 7.145, 5.303], [2.306, 8.95, 6.095], [3.265, 7.525, 10.546], [5.679, 0.55, 4.901]], "Si": [[8.471, 2.089, 9.805], [2.231, 8.643, 7.637], [10.299, 8.365, 3.041], [9.897, 9.165, 7.735], [8.727, 4.425, 8.087], [5.535, 1.542, 9.081], [2.229, 2.435, 7.196], [2.501, 8.822, 4.508]], "Ta": [[5.401, 7.487, 4.929], [6.829, 5.059, 0.563], [7.648, 3.161, 5.138], [4.673, 4.505, 7.247], [0.98, 6.01, 9.111], [4.876, 0.011, 3.262], [3.819, 9.29, 10.518], [10.548, 2.228, 1.959]]}}, "run_times": ["a learned potential's quench at 7 K/ps in LAMMPS, 4 melts to a run, 4 runs (398 to 403 atoms): 3,823 to 4,109 s each on 4 vCPUs (AMD EPYC).", "a learned potential's quench of 6 small cells in LAMMPS (82 atoms): 239 s on 4 vCPUs (AMD EPYC).", "r²SCAN relaxation, 6 runs (82 atoms): 24 to 97 s each on 16 vCPUs (AMD EPYC, Intel Xeon).", "r²SCAN single point, 6 runs (82 atoms): 6 to 18 s each on 16 vCPUs (AMD EPYC, Intel Xeon).", "HSE06 single point, 6 runs (82 atoms): 15 to 27 s each on 16 vCPUs (AMD EPYC, Intel Xeon)."]}